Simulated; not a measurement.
{"material": "Fm-3m GeTe(100) on P4₂/mnm MgSb₂O₆(100)", "family": "junctions of semiconductors and insulators", "design": {"substrate": "MgSb2O6", "film": "GeTe Fm-3m", "fit": 1}, "method": "One abrupt interface between two stoichiometric slabs in vacuum, at 0 K, with the film strained to the substrate. Indices are on the axes of each space group's standard setting. Each crystal was relaxed beforehand in r²SCAN+rVV10 in VASP. The learned potential PET-MAD ranked its faces and endings, and with D3 chose the arrangement, and but for magnetic metals and some other magnets set the film's thinning and inner displacements and each slab's far face, which DFT holds as they are. r²SCAN+rVV10 in our DFT code (PAW, 480 eV, dipole correction) relaxed up to 6 Å on each side of the interface, and the same atoms of each slab alone, for up to three pairs of endings. The values are those of the pair with the highest work of separation less the cost of its two cuts, which is the potential's less what the bare slabs gain in DFT. Band edges are those of the unstrained bulk crystals in HSE06, plus any spin–orbit shift from r²SCAN in VASP, lined up by the atoms' potentials in each slab's middle, and followed to the interface along any field there.", "check_against_measurements": {"summary": "The valence offsets were compared with published measurements on 103 pairs, whatever face was measured, and the conduction offsets on 40, many of them derived from measured gaps. They were 0.91 and 0.93 eV off (root mean square). Half of the valence offsets were within 0.38 eV, but 19 missed by over 1 eV, and the worst by 3.9 eV. Sorted afterwards, those with a face that is said to be made neutral by a partly filled plane, or with a warning of a field, did no better than predicting no change, and those with a gap of over 6 eV were about 1.2 eV off. The work and the dipole are unchecked. About a fifth of the library was added after this comparison: most of its magnets, ordered alloys and semimetals, every crystal of over 24 atoms, and those with Pr, Nd or a noble gas.", "properties": {"valence offset": {"bar": "missed, with a mean error in a change of 0.92 eV, against a bar of 0.35 and 1.76 for predicting no change", "least_change_taken_as_resolved": "0.95 eV"}, "conduction offset": {"bar": "missed, with a mean error in a change of 0.70 eV, against a bar of 0.35 and 1.42 for predicting no change", "least_change_taken_as_resolved": "0.95 eV"}}}, "known_limit": "Our DFT code often warns that a k-mesh, which is shifted off Γ, lacks the crystal's symmetry. For 107 bulk crystals with that warning, the HSE06 gaps were within 0.1 eV of VASP's. Its effect on the slabs is untested.", "warnings": ["Spin–orbit coupling may close or invert GeTe's gap, which these edges don't allow for, so they may be out by a few tenths of an eV.", "Nothing tests how far the two crystals would react in time, or whether this interface could be grown. Other faces, endings or oxygen contents can give very different values."], "caution": "Some of these results are doubtful; see the notes after them.", "substrate": {"formula": "MgSb2O6", "space_group": "P4_2/mnm", "lattice_lengths_A": [4.65, 4.65, 9.254], "face": "(100)", "cells_in_the_ending": 1, "outer_planes_before_relaxing": "O₃, MgSb₂ at 0.9 Å, O₃ at 1.8 Å, O₃ at 2.3 Å", "on_the_relaxed_bare_face": "each element's outermost atom lies at a depth of 0.0 Å for O, 1.0 Å for Mg and 1.1 Å for Sb", "hse06_gap_eV": 3.27, "r2scan_rvv10_gap_without_spin_orbit_coupling_eV": 2.16, "spin_orbit_coupling_included": true, "bare_ionisation_energy_eV": 9.53, "bare_electron_affinity_eV": 6.26}, "film": {"formula": "GeTe", "space_group": "Fm-3m", "lattice_lengths_A": [5.945, 5.945, 5.945], "face": "(100)", "cells_in_the_ending": 1, "outer_planes_before_relaxing": "GeTe, GeTe at 3.0 Å", "on_the_relaxed_bare_face": "each element's outermost atom lies at a depth of 0.0 Å for Te and 0.2 Å for Ge", "note": "The lattice lengths are the unstrained crystal's, and the bare levels the strained film's.", "hse06_gap_eV": 0.28, "r2scan_rvv10_gap_without_spin_orbit_coupling_eV": 0.12, "spin_orbit_coupling_included": true, "bare_ionisation_energy_eV": 4.31, "bare_electron_affinity_eV": 4.03}, "fit": "5 cells of GeTe(100) on 2 of MgSb₂O₆(100), with [031] along [001], in 86.1 Å² and 224 atoms; the film is strained by −1.1% and −1.6% in the plane and +0.2% along its normal", "values": {"valence_offset_eV": 3.78, "conduction_offset_eV": 0.79, "work_of_separation_J_per_m2": 0.95, "shortest_distance_across_A": 1.83, "interface_dipole_eV": -1.44, "alignment": "a broken gap (type III), with the lower conduction edge in MgSb₂O₆ and the higher valence edge in GeTe"}, "standard_errors": {"valence_offset_eV": 0.2, "conduction_offset_eV": 0.2, "interface_dipole_eV": 0.2}, "definitions": {"valence_offset_eV": "The film's valence edge less the substrate's.", "conduction_offset_eV": "The film's conduction edge less the substrate's.", "work_of_separation_J_per_m2": "The energy to part the interface into two relaxed slabs, with the film still strained.", "shortest_distance_across_A": "The shortest distance between an atom of the substrate and one of the film.", "interface_dipole_eV": "How far joining raises the film's levels against the substrate's, from where a common vacuum level puts them.", "standard_errors": "Rough allowances for tied endings, a field in a slab, charge in r²SCAN's bands or a semimetal's gap on the k-mesh. They aren't statistical, and leave out the method's own error."}, "search": ["the learned potential PET-MAD, with D3's dispersion, relaxed 32 placings, and has a work of separation of 1.02 J/m² for this one", "MgSb₂O₆ ends, before relaxing and in one cell of its face, in O₃, MgSb₂ at 0.9 Å, O₃ at 1.8 Å, O₃ at 2.3 Å", "GeTe ends, before relaxing and in one cell of its face, in GeTe, GeTe at 3.0 Å"], "other_endings": [], "bonding": "shortest distance across 1.83 Å (Ge–O, the film's atom first); contacts within 1.17 times their covalent radii and 0.7 Å of both atoms' shortest: Ge–O 5.8 per nm² at 1.83–1.96 Å", "structure": {"cell_A": [[0.0, 9.254, 0.0], [-9.301, 0.0, 0.0], [0.0, 0.0, 56.0]], "symbols": "O O O Mg Sb Sb O O O O O O Mg Sb Sb O O O O O O Mg Sb Sb O O O O O O Mg Sb Sb O O O O O O Mg Sb Sb O O O O O O Mg Sb Sb O O O O O O Mg Sb Sb O O O O O O Mg Sb Sb O O O O O O Mg Sb Sb O O O O O O Mg Sb Sb O O O O O O Mg Sb Sb O O O O O O Mg Sb Sb O O O O O O Mg Sb Sb O O O O O O Mg Sb Sb O O O O O O Mg Sb Sb O O O O O O Mg Sb Sb O O O Ge Te Ge Te Ge Te Ge Te Ge Te Ge Te Ge Te Ge Te Ge Te Ge Te Ge Te Ge Te Ge Te Ge Te Ge Te Ge Te Ge Te Ge Te Ge Te Ge Te Ge Te Ge Te Ge Te Ge Te Ge Te Ge Te Ge Te Ge Te Ge Te Ge Te Ge Te Ge Te Ge Te Ge Te Ge Te Ge Te Ge Te Ge Te Ge Te Ge Te", "substrate_atoms": 144, "positions_from_the_learned_potential_A": [[-1.73, 6.29, 7.02], [-1.73, 2.96, 7.02], [-1.51, 9.25, 7.15], [-2.28, 4.63, 8.0], [-2.24, 1.56, 8.13], [-2.24, 7.7, 8.13], [-3.34, 9.25, 8.86], [-3.38, 3.02, 8.97], [-3.38, 6.24, 8.97], [-0.97, 7.7, 9.61], [-0.97, 1.56, 9.61], [-0.95, 4.63, 9.57], [-4.63, 0.0, 10.49], [-4.67, 6.17, 10.46], [-4.66, 3.08, 10.46], [-3.76, 4.63, 11.34], [-3.71, 1.59, 11.37], [-3.71, 7.67, 11.37], [-1.39, 6.21, 11.89], [-1.39, 3.04, 11.89], [-1.43, 0.0, 11.92], [-2.33, 4.63, 12.8], [-2.33, 1.55, 12.8], [-2.33, 7.7, 12.8], [-3.21, 0.0, 13.69], [-3.25, 3.04, 13.72], [-3.25, 6.21, 13.72], [-0.92, 7.67, 14.21], [-0.92, 1.59, 14.21], [-0.89, 4.63, 14.24], [-4.65, 0.0, 15.13], [-4.65, 6.18, 15.13], [-4.65, 3.08, 15.13], [-3.76, 4.63, 16.02], [-3.73, 1.59, 16.05], [-3.73, 7.67, 16.05], [-1.4, 6.21, 16.53], [-1.4, 3.04, 16.53], [-1.44, 0.0, 16.57], [-2.33, 4.63, 17.45], [-2.33, 1.55, 17.45], [-2.33, 7.7, 17.45], [-3.21, 0.0, 18.34], [-3.25, 3.04, 18.37], [-3.25, 6.21, 18.37], [-0.92, 7.67, 18.86], [-0.92, 1.59, 18.86], [-0.89, 4.63, 18.89], [-4.65, 0.0, 19.78], [-4.65, 6.18, 19.78], [-4.65, 3.08, 19.78], [-3.77, 4.63, 20.7], [-3.72, 1.59, 20.71], [-3.77, 7.67, 20.73], [-1.4, 6.24, 21.26], [-1.38, 3.05, 21.22], [-1.44, 9.19, 21.24], [-2.35, 4.64, 22.14], [-2.28, 1.52, 22.07], [-2.41, 7.69, 22.15], [-3.24, 0.03, 23.01], [-3.17, 3.0, 23.03], [-3.34, 6.25, 23.17], [-1.06, 7.69, 23.65], [-0.98, 1.47, 23.58], [-0.93, 4.69, 23.59], [-4.62, 0.08, 24.44], [-4.75, 6.29, 24.66], [-4.55, 3.02, 24.38], [-3.48, 4.34, 25.42], [-4.31, 1.66, 25.66], [-3.74, 8.02, 25.67], [-6.38, 6.29, 7.02], [-6.38, 2.96, 7.02], [-6.16, 9.25, 7.15], [-6.93, 4.63, 8.0], [-6.89, 1.56, 8.13], [-6.89, 7.7, 8.13], [-7.99, 9.25, 8.86], [-8.03, 3.02, 8.97], [-8.03, 6.24, 8.97], [-5.62, 7.7, 9.61], [-5.62, 1.56, 9.61], [-5.61, 4.63, 9.57], [-9.28, 0.0, 10.49], [-0.02, 6.17, 10.46], [-0.01, 3.08, 10.46], [-8.41, 4.63, 11.34], [-8.36, 1.59, 11.37], [-8.36, 7.67, 11.37], [-6.04, 6.21, 11.89], [-6.04, 3.04, 11.89], [-6.08, 0.0, 11.92], [-6.98, 4.63, 12.8], [-6.98, 1.55, 12.8], [-6.98, 7.7, 12.8], [-7.86, 0.0, 13.69], [-7.9, 3.04, 13.72], [-7.9, 6.21, 13.72], [-5.57, 7.67, 14.21], [-5.57, 1.59, 14.21], [-5.54, 4.63, 14.24], [0.0, 0.0, 15.13], [0.0, 6.18, 15.13], [0.0, 3.08, 15.13], [-8.41, 4.63, 16.02], [-8.38, 1.59, 16.05], [-8.38, 7.67, 16.05], [-6.05, 6.21, 16.53], [-6.05, 3.04, 16.53], [-6.09, 0.0, 16.57], [-6.98, 4.63, 17.45], [-6.98, 1.55, 17.45], [-6.98, 7.7, 17.45], [-7.86, 0.0, 18.34], [-7.9, 3.04, 18.37], [-7.9, 6.21, 18.37], [-5.57, 7.67, 18.86], [-5.57, 1.59, 18.86], [-5.54, 4.63, 18.89], [0.0, 0.0, 19.78], [0.0, 6.18, 19.78], [0.0, 3.08, 19.78], [-8.43, 4.62, 20.7], [-8.42, 1.59, 20.74], [-8.36, 7.66, 20.71], [-6.0, 6.2, 21.24], [-6.07, 3.04, 21.21], [-6.1, 0.06, 21.19], [-6.94, 4.59, 22.14], [-7.02, 1.57, 22.13], [-6.9, 7.74, 22.06], [-7.89, 9.23, 22.96], [-7.95, 2.98, 23.21], [-7.81, 6.21, 22.95], [-5.63, 7.8, 23.58], [-5.63, 1.57, 23.5], [-5.57, 4.49, 23.71], [-9.24, 9.18, 24.39], [-9.23, 6.2, 24.2], [-0.11, 2.95, 24.64], [-8.37, 5.14, 25.58], [-8.8, 1.12, 25.85], [-8.45, 7.61, 25.33], [-4.2, 5.58, 48.78], [-6.89, 6.28, 48.98], [-6.97, 6.42, 46.12], [-4.1, 5.37, 46.0], [-4.14, 5.44, 42.99], [-6.93, 6.36, 42.99], [-6.93, 6.36, 40.02], [-4.14, 5.44, 40.02], [-4.14, 5.44, 37.04], [-6.93, 6.36, 37.04], [-6.93, 6.36, 34.06], [-4.14, 5.44, 34.06], [-4.26, 5.56, 30.92], [-6.93, 6.36, 31.16], [-7.63, 6.5, 26.68], [-4.39, 5.56, 28.22], [-0.48, 7.43, 48.78], [-3.17, 8.13, 48.98], [-3.25, 8.28, 46.12], [-0.38, 7.22, 46.0], [-0.42, 7.29, 42.99], [-3.21, 8.21, 42.99], [-3.21, 8.21, 40.02], [-0.42, 7.29, 40.02], [-0.42, 7.29, 37.04], [-3.21, 8.21, 37.04], [-3.21, 8.21, 34.06], [-0.42, 7.29, 34.06], [-0.61, 7.34, 30.8], [-3.22, 8.25, 31.15], [-3.52, 8.21, 27.45], [-0.67, 7.44, 28.06], [-2.34, 1.87, 48.78], [-5.03, 2.58, 48.98], [-5.11, 2.72, 46.12], [-2.24, 1.67, 46.0], [-2.28, 1.74, 42.99], [-5.07, 2.66, 42.99], [-5.07, 2.66, 40.02], [-2.28, 1.74, 40.02], [-2.28, 1.74, 37.04], [-5.07, 2.66, 37.04], [-5.07, 2.66, 34.06], [-2.28, 1.74, 34.06], [-2.36, 1.83, 30.81], [-5.06, 2.68, 31.06], [-5.38, 2.57, 28.24], [-2.34, 1.77, 28.03], [-7.92, 3.72, 48.78], [-1.31, 4.43, 48.98], [-1.39, 4.57, 46.12], [-7.82, 3.52, 46.0], [-7.86, 3.59, 42.99], [-1.35, 4.51, 42.99], [-1.35, 4.51, 40.02], [-7.86, 3.59, 40.02], [-7.86, 3.59, 37.04], [-1.35, 4.51, 37.04], [-1.35, 4.51, 34.06], [-7.86, 3.59, 34.06], [-8.04, 3.59, 30.93], [-1.35, 4.52, 31.14], [-2.29, 4.4, 26.88], [-7.97, 3.56, 28.23], [-6.06, 0.02, 48.78], [-8.75, 0.72, 48.98], [-8.83, 0.87, 46.12], [-5.96, 9.07, 46.0], [-6.0, 9.14, 42.99], [-8.79, 0.81, 42.99], [-8.79, 0.81, 40.02], [-6.0, 9.14, 40.02], [-6.0, 9.14, 37.04], [-8.79, 0.81, 37.04], [-8.79, 0.81, 34.06], [-6.0, 9.14, 34.06], [-6.17, 9.12, 30.91], [-8.8, 0.8, 31.18], [-8.91, 0.95, 27.63], [-6.21, 9.17, 28.14]], "relaxed_positions_A": [[-1.73, 6.29, 7.02], [-1.73, 2.96, 7.02], [-1.51, 9.25, 7.15], [-2.28, 4.63, 8.0], [-2.24, 1.56, 8.13], [-2.24, 7.7, 8.13], [-3.34, 9.25, 8.86], [-3.38, 3.02, 8.97], [-3.38, 6.24, 8.97], [-0.97, 7.7, 9.61], [-0.97, 1.56, 9.61], [-0.95, 4.63, 9.57], [-4.63, 0.0, 10.49], [-4.67, 6.17, 10.46], [-4.66, 3.08, 10.46], [-3.76, 4.63, 11.34], [-3.71, 1.59, 11.37], [-3.71, 7.67, 11.37], [-1.39, 6.21, 11.89], [-1.39, 3.04, 11.89], [-1.43, 0.0, 11.92], [-2.33, 4.63, 12.8], [-2.33, 1.55, 12.8], [-2.33, 7.7, 12.8], [-3.21, 0.0, 13.69], [-3.25, 3.04, 13.72], [-3.25, 6.21, 13.72], [-0.92, 7.67, 14.21], [-0.92, 1.59, 14.21], [-0.89, 4.63, 14.24], [-4.65, 0.0, 15.13], [-4.65, 6.18, 15.13], [-4.65, 3.08, 15.13], [-3.76, 4.63, 16.02], [-3.73, 1.59, 16.05], [-3.73, 7.67, 16.05], [-1.4, 6.21, 16.53], [-1.4, 3.04, 16.53], [-1.44, 0.0, 16.57], [-2.33, 4.63, 17.45], [-2.33, 1.55, 17.45], [-2.33, 7.7, 17.45], [-3.21, 0.0, 18.34], [-3.25, 3.04, 18.37], [-3.25, 6.21, 18.37], [-0.92, 7.67, 18.86], [-0.92, 1.59, 18.86], [-0.89, 4.63, 18.89], [-4.65, 0.0, 19.78], [-4.65, 6.18, 19.78], [-4.65, 3.08, 19.78], [-3.76, 4.63, 20.67], [-3.71, 1.59, 20.69], [-3.75, 7.67, 20.7], [-1.41, 6.24, 21.21], [-1.38, 3.04, 21.2], [-1.45, 9.19, 21.22], [-2.34, 4.65, 22.14], [-2.28, 1.51, 22.07], [-2.41, 7.69, 22.14], [-3.26, 0.02, 22.97], [-3.18, 2.99, 23.0], [-3.34, 6.26, 23.13], [-1.05, 7.68, 23.59], [-0.99, 1.46, 23.57], [-0.91, 4.71, 23.55], [-4.63, 0.08, 24.43], [-4.74, 6.29, 24.66], [-4.55, 3.02, 24.37], [-3.48, 4.36, 25.37], [-4.27, 1.65, 25.61], [-3.75, 7.97, 25.61], [-6.38, 6.29, 7.02], [-6.38, 2.96, 7.02], [-6.16, 9.25, 7.15], [-6.93, 4.63, 8.0], [-6.89, 1.56, 8.13], [-6.89, 7.7, 8.13], [-7.99, 9.25, 8.86], [-8.03, 3.02, 8.97], [-8.03, 6.24, 8.97], [-5.62, 7.7, 9.61], [-5.62, 1.56, 9.61], [-5.61, 4.63, 9.57], [-9.28, 0.0, 10.49], [-0.02, 6.17, 10.46], [-0.01, 3.08, 10.46], [-8.41, 4.63, 11.34], [-8.36, 1.59, 11.37], [-8.36, 7.67, 11.37], [-6.04, 6.21, 11.89], [-6.04, 3.04, 11.89], [-6.08, 0.0, 11.92], [-6.98, 4.63, 12.8], [-6.98, 1.55, 12.8], [-6.98, 7.7, 12.8], [-7.86, 0.0, 13.69], [-7.9, 3.04, 13.72], [-7.9, 6.21, 13.72], [-5.57, 7.67, 14.21], [-5.57, 1.59, 14.21], [-5.54, 4.63, 14.24], [0.0, 0.0, 15.13], [0.0, 6.18, 15.13], [0.0, 3.08, 15.13], [-8.41, 4.63, 16.02], [-8.38, 1.59, 16.05], [-8.38, 7.67, 16.05], [-6.05, 6.21, 16.53], [-6.05, 3.04, 16.53], [-6.09, 0.0, 16.57], [-6.98, 4.63, 17.45], [-6.98, 1.55, 17.45], [-6.98, 7.7, 17.45], [-7.86, 0.0, 18.34], [-7.9, 3.04, 18.37], [-7.9, 6.21, 18.37], [-5.57, 7.67, 18.86], [-5.57, 1.59, 18.86], [-5.54, 4.63, 18.89], [0.0, 0.0, 19.78], [0.0, 6.18, 19.78], [0.0, 3.08, 19.78], [-8.41, 4.62, 20.68], [-8.4, 1.59, 20.71], [-8.35, 7.66, 20.68], [-6.01, 6.2, 21.21], [-6.08, 3.04, 21.18], [-6.11, 0.05, 21.17], [-6.94, 4.58, 22.15], [-7.02, 1.57, 22.12], [-6.91, 7.74, 22.06], [-7.91, 9.23, 22.94], [-7.97, 2.97, 23.17], [-7.83, 6.22, 22.92], [-5.64, 7.8, 23.55], [-5.63, 1.57, 23.48], [-5.57, 4.48, 23.67], [-9.25, 9.18, 24.38], [-9.24, 6.19, 24.21], [-0.1, 2.93, 24.65], [-8.37, 5.13, 25.57], [-8.71, 1.19, 25.76], [-8.48, 7.6, 25.33], [-4.1, 5.57, 48.8], [-6.78, 6.27, 49.0], [-6.87, 6.42, 46.14], [-4.0, 5.37, 46.02], [-4.04, 5.43, 43.01], [-6.83, 6.36, 43.01], [-6.83, 6.36, 40.04], [-4.04, 5.43, 40.04], [-4.04, 5.43, 37.06], [-6.83, 6.36, 37.06], [-6.83, 6.36, 34.08], [-4.04, 5.43, 34.08], [-4.16, 5.61, 30.93], [-6.85, 6.37, 31.14], [-7.72, 6.48, 26.75], [-4.43, 5.58, 28.21], [-0.38, 7.42, 48.8], [-3.06, 8.12, 49.0], [-3.15, 8.27, 46.14], [-0.28, 7.22, 46.02], [-0.32, 7.29, 43.01], [-3.11, 8.21, 43.01], [-3.11, 8.21, 40.04], [-0.32, 7.29, 40.04], [-0.32, 7.29, 37.06], [-3.11, 8.21, 37.06], [-3.11, 8.21, 34.08], [-0.32, 7.29, 34.08], [-0.53, 7.38, 30.78], [-3.14, 8.26, 31.15], [-3.61, 8.17, 27.42], [-0.75, 7.52, 28.04], [-2.24, 1.87, 48.8], [-4.92, 2.57, 49.0], [-5.01, 2.72, 46.14], [-2.14, 1.67, 46.02], [-2.18, 1.73, 43.01], [-4.97, 2.66, 43.01], [-4.97, 2.66, 40.04], [-2.18, 1.73, 40.04], [-2.18, 1.73, 37.06], [-4.97, 2.66, 37.06], [-4.97, 2.66, 34.08], [-2.18, 1.73, 34.08], [-2.25, 1.88, 30.72], [-4.96, 2.66, 31.04], [-5.29, 2.55, 28.24], [-2.32, 1.86, 27.92], [-7.82, 3.72, 48.8], [-1.2, 4.42, 49.0], [-1.29, 4.57, 46.14], [-7.72, 3.52, 46.02], [-7.76, 3.58, 43.01], [-1.25, 4.51, 43.01], [-1.25, 4.51, 40.04], [-7.76, 3.58, 40.04], [-7.76, 3.58, 37.06], [-1.25, 4.51, 37.06], [-1.25, 4.51, 34.08], [-7.76, 3.58, 34.08], [-7.92, 3.61, 30.94], [-1.26, 4.53, 31.1], [-2.3, 4.51, 26.85], [-7.86, 3.57, 28.23], [-5.96, 0.02, 48.8], [-8.64, 0.72, 49.0], [-8.73, 0.87, 46.14], [-5.86, 9.07, 46.02], [-5.9, 9.14, 43.01], [-8.69, 0.81, 43.01], [-8.69, 0.81, 40.04], [-5.9, 9.14, 40.04], [-5.9, 9.14, 37.06], [-8.69, 0.81, 37.06], [-8.69, 0.81, 34.08], [-5.9, 9.14, 34.08], [-6.09, 9.14, 30.87], [-8.72, 0.8, 31.16], [-8.88, 1.04, 27.58], [-6.24, 9.21, 28.07]], "largest_force_eV_per_A": 0.066}, "notes_on_the_results": {"warnings": ["In r²SCAN's narrower gaps the two crystals' bands overlap, so charge that passes between them may make the offsets too small.", "The joined cell has rearranged, moving an atom of Ge in GeTe by 1.7 Å, and another search could end elsewhere.", "The crystals have begun to react or mix, and the values include that. These atoms have lost at least half of their shortest bonds to their own crystal, and are bonded to the other: 1 O of MgSb₂O₆ (from Sb to Ge)."]}, "run_times": ["structure search with the learned potential PET-MAD and D3 (224 atoms): 445 s on 16 vCPUs (Intel Xeon).", "r²SCAN+rVV10 potentials and edges of a bulk crystal in our DFT code, 2 runs (2 to 18 atoms): 3 to 7 s each on 16 vCPUs (AMD EPYC).", "HSE06 band edges of a bulk crystal in our DFT code, 2 runs (2 to 18 atoms): 5 to 8 s each on 16 vCPUs (AMD EPYC).", "r²SCAN+rVV10 relaxation of a slab in our DFT code, 3 runs (80 to 224 atoms): 71 to 1,529 s each on 16 vCPUs (AMD EPYC, Intel Xeon).", "r²SCAN+rVV10 single point of a slab in our DFT code, 3 runs (80 to 224 atoms): 38 to 240 s each on 16 vCPUs (Intel Xeon)."]}